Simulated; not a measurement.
{"series": "Ordered monolayers: R = phenyl; bare hexagonal La₂O₃(0001); 4.99 molecules per nm²", "what_changes": "the head", "about": "These values are gathered from the members' own records, and the series may have further members that aren't given here. A pair of members is compared in the methods that have both. The methods disagree on it if two put it in opposite orders, each by more than any stated margin, and it's otherwise too close to tell if one is within that margin. Signs are counted likewise. A percentage is null where the mean size is within the margin. Agreement between methods doesn't show that they're right.", "quantities": [{"quantity": "the energy of the equation, per molecule, in eV", "methods_and_checks": ["Plane-wave PAW DFT in VASP 6.6.1, at 0 K with no vibrations. rev-vdW-DF2 relaxed the structures, and r²SCAN+rVV10, optB88-vdW and BEEF-vdW are single points on those. These calculations missed our marks against measured monolayers, as their changes of work function are off by 69 to 87%, mostly too negative, and their energies are unchecked. A second, harder search of 55 random layers found a packing over 0.1 eV lower for 3 of them, by up to 0.3 eV (16%). It moved their changes of work function, which depend strongly on the packing, by about 0.14 eV (12%) on average, and by up to 1.6 eV."], "members": [{"member": "R–COOH → RCOO* + H*", "note": "optB88-vdW gave no energy, since one of its runs didn't converge or stopped. One of the face's O has moved by 1.1 Å under the layer, and the values include that change of the face.", "rev-vdW-DF2": -2.19, "r²SCAN+rVV10": -2.48, "BEEF-vdW": -1.65}, {"member": "R–NH₂ → RNH₂*", "rev-vdW-DF2": -0.81, "r²SCAN+rVV10": -0.9, "optB88-vdW": -1.01, "BEEF-vdW": -0.45}, {"member": "R–OH → RO* + H*", "note": "One of the face's O has moved by 1.1 Å under the layer, and the values include that change of the face.", "rev-vdW-DF2": -1.65, "r²SCAN+rVV10": -1.88, "optB88-vdW": -1.85, "BEEF-vdW": -1.12}, {"member": "R–PO(OH)₂ → RPO₃H* + H*", "note": "This layer is overcrowded: in rev-vdW-DF2 that of 3.74 per nm², at -3.80 eV a molecule, is lower even per area. Protons moved as it relaxed. In each cell the molecules have given 3 to the face, where by the equation they give 2. The values are of the relaxed structure. One of the face's La has moved by 1.4 Å under the layer, and the values include that change of the face.", "rev-vdW-DF2": -2.84, "r²SCAN+rVV10": -3.2, "optB88-vdW": -3.12, "BEEF-vdW": -2.05}, {"member": "R–SH → RS* + H*", "note": "One of the face's O has moved by 1.0 Å under the layer, and the values include that change of the face.", "rev-vdW-DF2": -1.31, "r²SCAN+rVV10": -1.56, "optB88-vdW": -1.46, "BEEF-vdW": -0.68}, {"member": "R–SO₃H → RSO₃* + H*", "note": "One of the face's O has moved by 1.2 Å under the layer, and the values include that change of the face.", "rev-vdW-DF2": -2.35, "r²SCAN+rVV10": -2.73, "optB88-vdW": -2.63, "BEEF-vdW": -1.61}], "agreement": {"margin": 0.1, "all methods": {"on_each_member's_sign": {"agree": 6, "disagree": 0}, "on_each_pair's_order": {"agree": 14, "disagree": 0, "too_close_to_tell": 1}}, "r²SCAN+rVV10 against rev-vdW-DF2": {"on_each_member's_sign": {"agree": 6, "disagree": 0}, "on_each_pair's_order": {"agree": 15, "disagree": 0}, "mean_difference": -0.267, "mean_absolute_difference_as_percent_of_the_mean_size": 14.3, "mean_absolute_difference_in_changes_between_members_as_percent_of_their_mean_size": 13.6}, "BEEF-vdW against rev-vdW-DF2": {"on_each_member's_sign": {"agree": 6, "disagree": 0}, "on_each_pair's_order": {"agree": 14, "disagree": 0, "too_close_to_tell": 1}, "mean_difference": 0.598, "mean_absolute_difference_as_percent_of_the_mean_size": 32.2, "mean_absolute_difference_in_changes_between_members_as_percent_of_their_mean_size": 20.8}, "optB88-vdW against rev-vdW-DF2": {"on_each_member's_sign": {"agree": 5, "disagree": 0}, "on_each_pair's_order": {"agree": 10, "disagree": 0}, "mean_difference": -0.222, "mean_absolute_difference_as_percent_of_the_mean_size": 12.4, "mean_absolute_difference_in_changes_between_members_as_percent_of_their_mean_size": 6.7}}}, {"quantity": "the change of work function, in eV", "methods_and_checks": ["Plane-wave PAW DFT in VASP 6.6.1, at 0 K with no vibrations. rev-vdW-DF2 relaxed the structures, and r²SCAN+rVV10, optB88-vdW and BEEF-vdW are single points on those. These calculations missed our marks against measured monolayers, as their changes of work function are off by 69 to 87%, mostly too negative, and their energies are unchecked. A second, harder search of 55 random layers found a packing over 0.1 eV lower for 3 of them, by up to 0.3 eV (16%). It moved their changes of work function, which depend strongly on the packing, by about 0.14 eV (12%) on average, and by up to 1.6 eV."], "members": [{"member": "R–COOH → RCOO* + H*", "note": "optB88-vdW gave no energy, since one of its runs didn't converge or stopped. One of the face's O has moved by 1.1 Å under the layer, and the values include that change of the face.", "rev-vdW-DF2": -0.88, "r²SCAN+rVV10": -0.8, "BEEF-vdW": -0.77}, {"member": "R–NH₂ → RNH₂*", "rev-vdW-DF2": -0.39, "r²SCAN+rVV10": -0.34, "optB88-vdW": -0.39, "BEEF-vdW": -0.36}, {"member": "R–OH → RO* + H*", "note": "One of the face's O has moved by 1.1 Å under the layer, and the values include that change of the face.", "rev-vdW-DF2": -0.29, "r²SCAN+rVV10": -0.18, "optB88-vdW": -0.28, "BEEF-vdW": -0.18}, {"member": "R–PO(OH)₂ → RPO₃H* + H*", "note": "This layer is overcrowded: in rev-vdW-DF2 that of 3.74 per nm², at -3.80 eV a molecule, is lower even per area. Protons moved as it relaxed. In each cell the molecules have given 3 to the face, where by the equation they give 2. The values are of the relaxed structure. One of the face's La has moved by 1.4 Å under the layer, and the values include that change of the face.", "rev-vdW-DF2": -0.41, "r²SCAN+rVV10": -0.3, "optB88-vdW": -0.39, "BEEF-vdW": -0.3}, {"member": "R–SH → RS* + H*", "note": "One of the face's O has moved by 1.0 Å under the layer, and the values include that change of the face.", "rev-vdW-DF2": 0.08, "r²SCAN+rVV10": 0.17, "optB88-vdW": 0.11, "BEEF-vdW": 0.2}, {"member": "R–SO₃H → RSO₃* + H*", "note": "One of the face's O has moved by 1.2 Å under the layer, and the values include that change of the face.", "rev-vdW-DF2": -1.36, "r²SCAN+rVV10": -1.28, "optB88-vdW": -1.36, "BEEF-vdW": -1.24}], "agreement": {"margin": 0.3, "all methods": {"on_each_member's_sign": {"agree": 3, "disagree": 0, "too_close_to_tell": 3}, "on_each_pair's_order": {"agree": 12, "disagree": 0, "too_close_to_tell": 3}}, "r²SCAN+rVV10 against rev-vdW-DF2": {"on_each_member's_sign": {"agree": 3, "disagree": 0, "too_close_to_tell": 3}, "on_each_pair's_order": {"agree": 12, "disagree": 0, "too_close_to_tell": 3}, "mean_difference": 0.0867, "mean_absolute_difference_as_percent_of_the_mean_size": 15.2, "mean_absolute_difference_in_changes_between_members_as_percent_of_their_mean_size": 4.4}, "BEEF-vdW against rev-vdW-DF2": {"on_each_member's_sign": {"agree": 3, "disagree": 0, "too_close_to_tell": 3}, "on_each_pair's_order": {"agree": 12, "disagree": 0, "too_close_to_tell": 3}, "mean_difference": 0.1, "mean_absolute_difference_as_percent_of_the_mean_size": 17.6, "mean_absolute_difference_in_changes_between_members_as_percent_of_their_mean_size": 5.3}, "optB88-vdW against rev-vdW-DF2": {"on_each_member's_sign": {"agree": 3, "disagree": 0, "too_close_to_tell": 2}, "on_each_pair's_order": {"agree": 7, "disagree": 0, "too_close_to_tell": 3}, "mean_difference": 0.012, "mean_absolute_difference_as_percent_of_the_mean_size": 2.4, "mean_absolute_difference_in_changes_between_members_as_percent_of_their_mean_size": 2.7}}}]}